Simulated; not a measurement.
{"formula": "CeRhIrGe2", "space_group": "P4/nmm", "property": "orbital make-up of the electronic states", "method": {"name": "r²SCAN, with Löwdin's projections of the states", "program": "our DFT code", "known_error": "In our tests on 61 crystals, our DFT code and VASP agreed within 0.05 eV on a centre and 1 point on a share nine times in ten, but another choice of orbitals often changes a share by 10 to 60% of itself, and typically moves a centre by 0.1 eV, or by 0.3 for an early metal's d and 0.7 for a metal's p."}, "notes": ["Our DFT code projects the states on free atoms' orbitals, made orthogonal by Löwdin's method, and our own script averages over energy, so counts and shares are approximate.", "A shell's centre is the mean energy of the middle 80% of its filled states, over all its element's atoms, and its marks are the means around their 10% and 90% points. Its count includes its share of the bonds, so a formally empty shell has one too.", "Energies are from the Fermi level, and states are counted down to −12 eV, or −17 for Ce 5d, Ge 4s and Ge 4p. A shell may have gaps between its marks, so its centre is a mean and needn't be a level. Weight in a distant band can pull a mark far out, and the centre too.", "Densities of states are of both spins, and are converged to about 5%, except beside narrow peaks and in dips. Those at the Fermi level are averaged over about 0.1 eV, so beside a steep edge they take in its tail.", "The rest of the states lies in shells that aren't named, such as most elements' outer s, or in no orbital, as between the atoms. Most metals' empty p shells aren't projected on, so their neighbours' counts and shares take in part of that weight.", "The d shell of Ce is wide enough to take in part of the neighbours' states, so its weight in the filled states and at the Fermi level can be too high.", "These states are calculated without spin–orbit coupling, which would split Ce 4f and Ir 5d.", "The remaining notes are on the crystal's structure and ground state.", "r²SCAN leaves the 4f electron of trivalent Ce at the Fermi level, which can make an insulator a metal. A partly filled 4f shell has several states in r²SCAN, and a calculation can end in one that is up to 0.1 eV per atom above the lowest.", "r²SCAN can give a metal moments that are too large, or that the real one lacks, and can choose the wrong order."], "caution": "The crystal's structure or ground state is in some doubt; see the notes after the results.", "structure": {"origin_choice": 2, "cell": {"a": 4.273, "c": 10.004}, "sites": [["Ce", "2c", 0.25, 0.25, 0.2573], ["Rh", "2a", 0.75, 0.25, 0], ["Ir", "2c", 0.25, 0.25, 0.6283], ["Ge", "2b", 0.75, 0.25, 0.5], ["Ge", "2c", 0.25, 0.25, 0.8718]], "relaxed_in": "r²SCAN", "starting_structure": "a guess, made by putting other elements into another crystal's structure, and relaxing or resizing it with learned potentials"}, "values": {"filled_shells": {"Ce 5d": {"electrons_per_atom": 2.2, "centre_eV": -2.78, "lower_mark_eV": -8.1, "upper_mark_eV": -0.3}, "Ce 4f": {"electrons_per_atom": 1.1, "centre_eV": -0.43, "lower_mark_eV": -2.3, "upper_mark_eV": -0.1}, "Rh 4d": {"electrons_per_atom": 8.3, "centre_eV": -2.84, "lower_mark_eV": -4.7, "upper_mark_eV": -1.4}, "Ir 5d": {"electrons_per_atom": 8.0, "centre_eV": -3.03, "lower_mark_eV": -5.4, "upper_mark_eV": -1.2}, "Ge 4s": {"electrons_per_atom": 1.3, "centre_eV": -9.29, "lower_mark_eV": -10.8, "upper_mark_eV": -4.3}, "Ge 4p": {"electrons_per_atom": 2.7, "centre_eV": -3.69, "lower_mark_eV": -6.1, "upper_mark_eV": -0.7}}, "states_at_the_fermi_level_per_eV_per_atom": 0.66, "mean_states_per_eV_per_atom_in_ranges_from_the_fermi_level": {"−1.5 to 0 eV": 0.66, "−0.3 to 0 eV": 0.94, "0 to 0.3 eV": 0.56, "0 to 1.5 eV": 1.56}, "shares_at_the_fermi_level_percent": {"Ce 4f": 41, "Ge 4p": 17, "Ce 5d": 16, "Ir 5d": 11, "Rh 4d": 10, "Ge 4s": 2, "the rest": 4}, "states_at_the_fermi_level_per_eV_per_atom_of_its_element": {"Ce 5d": 0.52, "Ce 4f": 1.33, "Rh 4d": 0.34, "Ir 5d": 0.36, "Ge 4s": 0.026, "Ge 4p": 0.28}}, "ground_state": {"method": "r²SCAN", "program": "our DFT code", "energy_above_hull_meV_per_atom": 0, "magnetic_order": "antiferromagnetic", "kind_of_order_is_decided_in_this_method": false}, "notes_on_the_results": {"notes": ["Within 1.5 eV of the Fermi level the density of states, per eV and atom and averaged over about 0.1 eV, is highest (4.27) at +1.45 eV. Within 1.5 eV of the Fermi level it is lowest (0.45) at −1.35 eV.", "The remaining notes are on the crystal's structure and ground state.", "The magnetic order is undecided, since the lowest states are too close to rank with confidence."]}, "run_times": {"this_property": ["Our DFT code, r²SCAN single point with density of states (20 atoms, 128 k-points, 840-point k-mesh for the density of states, spin-polarised): 2.4 min on 16 vCPUs (AMD EPYC)."]}}